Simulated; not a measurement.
{"property": "segregation of a dopant, solute or vacancy to a planar fault", "host": "C", "host_structure": "diamond-cubic", "fault": "intrinsic stacking fault on (1 1 1)", "guest": "Si on a site of C, neutral", "series": ["Guests on sites of C at the intrinsic stacking fault on (1 1 1) in diamond-cubic C"], "definition": "A segregation energy is that of the cell with the guest at a site, less that with it at the reference, 10.6 Å from the fault's middle. A negative one means that the fault binds the guest. The record is for this charge alone, which needn't be the stable one.", "method": "r²SCAN in VASP 6.6.1, with plane waves and PAW, in a fixed periodic cell of 264 sites, in which the faults lie 23 Å apart and the guest 8.7 Å from its images. The learned potential PET-MAD, which knows no charge, relaxed 24 starts, with the guest or its neighbours pushed off each site. r²SCAN relaxed every atom, from each ideal site, shaken and without symmetry. It took the PAW files C and Si, and our own optimiser moved the atoms. Any Bader charges are critic2's, on VASP's grid, and any moments are within the PAW spheres. The plane waves had a cutoff of 500 eV, with Gaussian smearing of 0.01 eV, and energies are taken to zero width. The k-mesh was 3×3×1, shifted off Γ. Each final structure was run with and without spin, unless it had closed shells and a gap of over 0.4 eV, and the lower state kept. HSE06 and PBEsol repeated the main sites as single points on r²SCAN's structures, at 500 and 500 eV. The structures were scaled by 0.998 for PBEsol, which brings the pure host to that functional's own volume. HSE06 began from r²SCAN's spin, at the one k-point (¼, ¼, ¼) and with a coarser grid for the orbitals, and its energies add r²SCAN's change from those to its own mesh and grid. There is no spin–orbit coupling, and no vibration or temperature. Neighbours are listed out to 1.88 Å, or to 1.22 times the nearest one's distance if that is more. The clean fault's and the perfect crystal's values are from smaller cells, with their own meshes and cutoffs.", "known_errors": "No segregation energy has been checked against a measurement. Wider or longer cells moved ten guests' energies by 0.003 eV (3%) on average, and at most by 0.019. A search with about three times the starts, and harder shakes, changed one of 32 cases drawn at random by over 0.01 eV: an interstitial H, by 0.08. None of those guests had a lone pair. Any checks and tests that are quoted were made in another program, our DFT code, on like cells. On 33 cases in semiconductors, the two programs' segregation energies differed on average by 0.005 eV (2%) in r²SCAN and 0.004 (2%) in HSE06, and at most by 0.04 of 1.5 eV.", "segregation_energy_on_the_site_nearest_the_fault's_middle_eV": {"r2SCAN": -0.397, "HSE06": -0.389, "PBEsol": -0.394}, "agreement": "The methods agree on the sign. They span 0.008, or 2% of their mean size.", "sites": [{"height_ang": -0.26, "segregation_energy_eV": {"r2SCAN": -0.397, "HSE06": -0.389, "PBEsol": -0.394}, "r2SCAN": {"without_the_guest": {"stacking": "hexagonal", "neighbours_ang": "3 C at 1.545, 1 C at 1.564"}, "neighbours_ang": "3 C at 1.728, 1 C at 1.742", "move_off_the_site_ang": 0.0, "bader_charge_e": 2.9, "gap_on_a_mesh_that_misses_the_band_edges_eV": 4.53}}, {"height_ang": -1.82, "segregation_energy_eV": {"r2SCAN": -0.185, "HSE06": -0.182, "PBEsol": -0.186}, "r2SCAN": {"without_the_guest": {"stacking": "hexagonal", "neighbours_ang": "3 C at 1.543, 1 C at 1.564"}, "neighbours_ang": "3 C at 1.723, 1 C at 1.733", "move_off_the_site_ang": 0.0, "bader_charge_e": 2.9, "gap_on_a_mesh_that_misses_the_band_edges_eV": 4.54}}, {"height_ang": -2.34, "segregation_energy_eV": {"r2SCAN": -0.195}, "r2SCAN": {"without_the_guest": {"stacking": "cubic", "neighbours_ang": "4 C at 1.542"}, "neighbours_ang": "4 C at 1.726", "move_off_the_site_ang": 0.01, "bader_charge_e": 2.9, "gap_on_a_mesh_that_misses_the_band_edges_eV": 4.53}}, {"height_ang": -3.88, "segregation_energy_eV": {"r2SCAN": 0.026}, "r2SCAN": {"without_the_guest": {"stacking": "cubic", "neighbours_ang": "4 C at 1.541"}, "neighbours_ang": "4 C at 1.720", "move_off_the_site_ang": 0.0, "bader_charge_e": 2.9, "gap_on_a_mesh_that_misses_the_band_edges_eV": 4.56}}, {"height_ang": -10.05, "segregation_energy_eV": {"r2SCAN": 0.0}, "r2SCAN": {"without_the_guest": {"stacking": "cubic", "neighbours_ang": "4 C at 1.542"}, "neighbours_ang": "4 C at 1.722", "move_off_the_site_ang": 0.0, "bader_charge_e": 2.9, "gap_on_a_mesh_that_misses_the_band_edges_eV": 4.56}}, {"height_ang": 10.57, "role": "the reference", "stands_at_eV": 0.0, "r2SCAN": {"without_the_guest": {"stacking": "cubic", "neighbours_ang": "4 C at 1.542"}, "neighbours_ang": "4 C at 1.722", "move_off_the_site_ang": 0.0, "bader_charge_e": 2.9, "gap_on_a_mesh_that_misses_the_band_edges_eV": 4.55}}], "change_in_the_fault's_energy_for_each_percent_of_those_sites_mJ_per_m2": {"about": "It's an estimate for dilute guests spread at random, with no segregation. One part sums the energies on the 8 atomic planes of C nearest the fault, and is uncertain by about 1.2, from the reference alone. The other is from the fault's own stress, as each per cent changes the lattice by +0.53%, taken as alike along all axes.", "r2SCAN": -13.1, "its_parts": {"from_the_sites": -43.8, "from_the_lattice": 30.7}}, "relaxation_volume_at_the_reference_from_the_cell's_pressure_r2SCAN_ang3": 9.0, "clean_fault_r2SCAN": {"energy_mJ_per_m2": 287, "expansion_along_the_normal_ang": 0.058, "volume_for_each_site_ang3": 5.66}, "perfect_crystal_r2SCAN": {"space_group": "Fd-3m (227)", "unstrained_cell_to_which_the_indices_refer": {"a_ang": 3.561, "b_ang": 3.561, "c_ang": 3.561, "alpha": 90.0, "beta": 90.0, "gamma": 90.0}, "bulk_modulus_at_fixed_shape_and_sites_GPa": 452, "unstrained_gap_on_its_own_denser_mesh_eV": 4.36}, "structures_r2SCAN": {"about": "The atoms are those nearest the guest, in Å from it, with z along the fault's normal.", "cell_ang": [[7.554, -4.361, 0.0], [0.0, 8.722, 0.0], [0.0, 0.0, 22.672]], "at_a_height_of_-0.26_ang": ["Si 0.000 0.000 0.000", "C 1.409 0.813 0.582", "C 0.000 -1.627 0.583", "C -1.409 0.814 0.583", "C 0.000 0.000 -1.742", "C -1.269 -2.226 0.005", "C 1.294 2.212 0.005", "C 2.563 0.014 0.005", "C 1.269 -2.226 0.005", "C -2.563 0.014 0.005", "C -1.294 2.212 0.005", "C 1.292 0.746 2.115", "C 0.001 -1.491 2.115", "C -1.291 0.746 2.116", "C 1.273 0.735 -2.136", "C 0.000 -1.470 -2.136", "C -1.273 0.735 -2.136", "C 0.001 0.000 2.606"], "at_the_reference": ["Si 0.000 0.000 0.000", "C 1.403 0.810 -0.579", "C 0.000 -1.621 -0.578", "C -1.404 0.810 -0.578", "C 0.000 0.000 1.724", "C 1.290 2.212 -0.010", "C 2.561 0.011 -0.010", "C -1.271 -2.224 -0.010", "C 1.271 -2.224 -0.010", "C -2.562 0.011 -0.010", "C -1.291 2.213 -0.010", "C 1.273 -0.736 2.106", "C 0.000 1.470 2.106", "C -1.274 -0.736 2.106", "C 1.290 0.745 -2.095", "C 0.000 -1.490 -2.095", "C -1.291 0.745 -2.095"]}, "run_times": ["r²SCAN relaxation of the perfect crystal, in VASP (2 atoms): 87 s on 16 vCPUs (AMD EPYC).", "r²SCAN relaxation of a fault, with single points of it and of the perfect crystal, in VASP (22 atoms): 213 s on 32 vCPUs (AMD EPYC).", "a search of a guest's sites and forms on the learned potential PET-MAD (264 atoms): 211 s on 16 vCPUs (Intel Xeon).", "r²SCAN runs of the wide cell without a guest, in VASP, 2 runs (264 atoms): 600 to 15,160 s each on 32 vCPUs (AMD EPYC).", "r²SCAN relaxation and single point of a guest at one site, in VASP, 6 runs (264 atoms): 6,607 to 9,267 s each on 32 vCPUs (AMD EPYC).", "HSE06 single points on r²SCAN's structures, in VASP, 3 runs (264 atoms): 1,381 to 2,105 s each on 32 vCPUs (AMD EPYC).", "PBEsol search for the perfect crystal's volume, in VASP (2 atoms): 15 s on 16 vCPUs (AMD EPYC).", "PBEsol single points on r²SCAN's structures, in VASP, 3 runs (264 atoms): 416 to 475 s each on 32 vCPUs (AMD EPYC)."]}